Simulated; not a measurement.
{"material": "Cmc2₁ Cs₂S₃(110) on P-1 Bi₄O₇(010)", "family": "junctions of semiconductors and insulators", "design": {"substrate": "Bi4O7", "film": "Cs2S3", "fit": 1}, "method": "One abrupt interface between two stoichiometric slabs in vacuum, at 0 K, with the film strained to the substrate. Each crystal was relaxed beforehand in r²SCAN+rVV10 in VASP. The learned potential PET-MAD ranked its faces and endings, and with D3 chose the arrangement, and but for a ferromagnet set the film's thinning and inner displacements and each slab's far face, which DFT holds as they are. r²SCAN+rVV10 in our DFT code (PAW, 480 eV, dipole correction) relaxed up to 6 Å on each side of the interface, and the same atoms of each slab alone, for up to three pairs of endings. The values are those of the pair with the highest work of separation less what its two cuts cost in the potential. Band edges are those of the unstrained bulk crystals in HSE06, plus any spin–orbit shift from r²SCAN in VASP, lined up by the atoms' potentials in each slab's middle, and followed to the interface along any field there.", "check_against_measurements": {"summary": "The valence offsets were compared with published measurements on 103 pairs, whatever face was measured, and the conduction offsets on 40, many of them derived from measured gaps. They were 0.91 and 0.93 eV off (root mean square). Half of the valence offsets were within 0.38 eV, but 19 missed by over 1 eV, and the worst by 3.9 eV. Sorted afterwards, those with a face that is said to be made neutral by a partly filled plane, or with a warning of a field, did no better than predicting no change, and those with a gap of over 6 eV were about 1.2 eV off. The work and the dipole are unchecked. About a fifth of the library was added after this comparison: most of its magnets, ordered alloys and semimetals, every crystal of over 24 atoms, and those with Pr, Nd or a noble gas.", "properties": {"valence offset": {"bar": "missed, with a mean error in a change of 0.92 eV, against a bar of 0.35 and 1.76 for predicting no change", "least_change_taken_as_resolved": "0.95 eV"}, "conduction offset": {"bar": "missed, with a mean error in a change of 0.70 eV, against a bar of 0.35 and 1.42 for predicting no change", "least_change_taken_as_resolved": "0.95 eV"}}}, "warnings": ["Nothing tests whether the two crystals would react, or whether this interface could be grown. Other faces, endings or oxygen contents can give very different values."], "caution": "Some of these results are doubtful; see the notes after them.", "substrate": {"formula": "Bi4O7", "space_group": "P-1", "lattice_lengths_A": [6.724, 6.945, 7.801], "face": "(010)", "cells_in_the_ending": 1, "outer_planes_before_relaxing": "Bi₂, O₂ at 1.0 Å, O₂ at 1.3 Å, O₃ at 2.9 Å", "hse06_gap_eV": 2.09, "spin_orbit_coupling_included": true, "bare_ionisation_energy_eV": 4.86, "bare_electron_affinity_eV": 2.77}, "film": {"formula": "Cs2S3", "space_group": "Cmc2_1", "lattice_lengths_A": [7.67, 10.953, 7.985], "face": "(110)", "cells_in_the_ending": 1, "outer_planes_before_relaxing": "CsS, S at 1.4 Å, Cs at 2.1 Å, S at 2.4 Å", "hse06_gap_eV": 2.42, "spin_orbit_coupling_included": true, "bare_ionisation_energy_eV": 3.87, "bare_electron_affinity_eV": 1.45}, "fit": "1 cell of Cs₂S₃(110) on 1 of Bi₄O₇(010), with [1-10] along [100], in 52.4 Å² and 118 atoms; the film is strained by +0.9% and −2.6% in the plane and +0.7% along its normal", "values": {"valence_offset_eV": 1.08, "conduction_offset_eV": 1.41, "work_of_separation_J_per_m2": 0.49, "shortest_distance_across_A": 2.83, "interface_dipole_eV": 0.08, "alignment": "staggered (type II), with the lower conduction edge in Bi₄O₇ and the higher valence edge in Cs₂S₃"}, "standard_errors": {"work_of_separation_J_per_m2": 0.01, "valence_offset_eV": 0.12, "conduction_offset_eV": 0.12, "interface_dipole_eV": 0.11, "shortest_distance_across_A": 0.05}, "definitions": {"valence_offset_eV": "The film's valence edge less the substrate's.", "conduction_offset_eV": "The film's conduction edge less the substrate's.", "work_of_separation_J_per_m2": "The energy to part the interface into two relaxed slabs, with the film still strained.", "shortest_distance_across_A": "The shortest distance between an atom of the substrate and one of the film.", "interface_dipole_eV": "How far joining raises the film's levels against the substrate's, from where a common vacuum level puts them.", "standard_errors": "Rough allowances for tied endings, a field in a slab or charge in r²SCAN's bands. They aren't statistical, and leave out the method's own error."}, "search": ["the learned potential PET-MAD, with D3's dispersion, relaxed 32 placings of 2 pairs of endings, and has a work of separation of 0.50 J/m² for this one", "Bi₄O₇ ends, before relaxing and in one cell of its face, in Bi₂, O₂ at 1.0 Å, O₂ at 1.3 Å, O₃ at 2.9 Å", "Cs₂S₃ ends, before relaxing and in one cell of its face, in CsS, S at 1.4 Å, Cs at 2.1 Å, S at 2.4 Å"], "other_endings": ["in the same DFT with Bi₄O₇ ending in another arrangement of the same planes, which ranks 0.04 J/m² behind: valence offset +1.32 eV, conduction offset +1.64 eV, dipole +0.31 eV and work of separation 0.51 J/m²", "another pair of endings ties with the first, in this ranking or in the potential's alone, so its values could have come first"], "bonding": "shortest distance across 2.83 Å (Cs–O, the film's atom first); contacts within 1.17 times their covalent radii and 0.7 Å of both atoms' shortest: Cs–O 7.6 per nm² at 2.83–3.50 Å, Cs–Bi 1.9 per nm² at 3.79 Å", "structure": {"cell_A": [[6.724, 0.0, 0.0], [-0.148, 7.8, 0.0], [0.0, 0.0, 60.48]], "symbols": "Bi Bi O O O O O O O Bi Bi Bi Bi O O O O O O O Bi Bi Bi Bi O O O O O O O Bi Bi Bi Bi O O O O O O O Bi Bi Bi Bi O O O O O O O Bi Bi Bi Bi O O O O O O O Bi Bi Bi Bi O O O O O O O Bi Bi Bi Bi O O O O O O O Bi Bi Cs S S Cs S S Cs S S Cs Cs S S Cs S S Cs S S Cs Cs S S Cs S S Cs S S Cs", "substrate_atoms": 88, "positions_from_the_learned_potential_A": [[3.32, 3.52, 7.86], [0.04, 1.35, 8.24], [1.37, 3.04, 8.51], [1.21, 7.69, 8.71], [3.96, 5.08, 8.99], [4.37, 2.1, 8.94], [3.71, 7.49, 10.6], [6.42, 1.31, 10.39], [6.41, 5.8, 10.72], [0.86, 3.66, 10.94], [4.4, 1.65, 11.04], [4.39, 5.55, 11.0], [1.26, 7.46, 10.86], [2.35, 5.23, 11.37], [2.4, 1.99, 11.39], [5.04, 3.59, 11.57], [4.74, 1.33, 13.07], [4.57, 5.9, 13.07], [0.74, 3.42, 13.14], [0.77, 0.0, 13.4], [1.92, 5.63, 14.09], [5.54, 3.61, 14.13], [1.9, 1.75, 14.28], [5.37, 7.53, 14.32], [-0.06, 5.36, 15.02], [6.68, 1.96, 15.23], [2.71, 7.23, 15.36], [2.71, 4.07, 15.37], [2.37, 1.75, 16.85], [4.98, 3.38, 16.96], [5.03, 0.18, 17.14], [6.13, 5.58, 17.39], [2.94, 3.7, 17.43], [2.87, 7.6, 17.43], [6.48, 1.82, 17.48], [0.86, 7.23, 17.73], [0.91, 4.03, 17.9], [3.52, 5.65, 18.02], [3.17, 3.34, 19.49], [3.17, 0.18, 19.51], [5.94, 5.45, 19.63], [5.95, 2.05, 19.85], [0.37, 7.68, 20.55], [3.99, 5.66, 20.58], [0.35, 3.8, 20.74], [3.97, 1.78, 20.78], [5.12, 7.41, 21.47], [5.13, 4.0, 21.69], [1.32, 1.47, 21.81], [1.17, 6.12, 21.83], [0.82, 3.8, 23.3], [3.43, 5.43, 23.42], [3.48, 2.23, 23.6], [4.58, 7.63, 23.84], [1.4, 5.75, 23.89], [1.47, 1.85, 23.89], [4.94, 3.87, 23.93], [6.19, 1.48, 24.18], [6.09, 6.07, 24.36], [1.98, 7.7, 24.47], [1.63, 5.38, 25.95], [1.63, 2.23, 25.96], [4.39, 7.5, 26.09], [4.4, 4.1, 26.3], [5.7, 1.92, 27.0], [2.45, 7.71, 27.04], [5.53, 5.85, 27.19], [2.43, 3.83, 27.23], [3.71, 1.66, 27.91], [3.61, 6.04, 28.19], [6.46, 3.55, 28.28], [6.47, 0.35, 28.28], [6.01, 5.88, 29.82], [1.93, 7.48, 29.94], [1.96, 4.23, 29.97], [3.06, 2.0, 30.39], [0.09, 0.02, 30.31], [6.64, 3.92, 30.35], [3.46, 5.78, 30.39], [4.62, 3.64, 30.66], [4.77, 0.37, 30.92], [0.58, 1.98, 30.84], [-0.02, 7.41, 32.45], [0.39, 4.41, 32.37], [3.0, 1.68, 32.54], [2.95, 6.42, 32.79], [4.4, 0.31, 33.04], [1.02, 5.97, 33.54], [1.63, 6.06, 52.62], [4.96, 7.02, 52.56], [3.96, 0.39, 51.3], [4.83, 3.95, 50.73], [1.47, 3.29, 50.34], [3.25, 7.06, 49.64], [0.04, 0.18, 49.45], [0.83, 4.41, 48.7], [6.23, 3.22, 47.61], [2.87, 2.01, 47.31], [4.03, 5.9, 46.44], [0.64, 7.12, 46.13], [6.2, 0.49, 45.0], [0.32, 4.07, 44.35], [3.72, 3.22, 44.02], [5.44, 7.12, 43.39], [2.24, 0.16, 43.05], [3.11, 4.39, 42.41], [1.8, 3.22, 41.28], [5.17, 2.01, 40.98], [6.33, 5.9, 40.11], [2.93, 7.09, 39.81], [1.76, 0.49, 38.7], [2.49, 4.06, 37.86], [5.9, 3.2, 37.85], [1.04, 7.19, 37.03], [4.56, 0.15, 36.81], [5.4, 4.3, 36.16], [4.17, 3.19, 34.94], [0.8, 2.18, 34.24]], "relaxed_positions_A": [[3.32, 3.52, 7.86], [0.04, 1.35, 8.24], [1.37, 3.04, 8.51], [1.21, 7.69, 8.71], [3.96, 5.08, 8.99], [4.37, 2.1, 8.94], [3.71, 7.49, 10.6], [6.42, 1.31, 10.39], [6.41, 5.8, 10.72], [0.86, 3.66, 10.94], [4.4, 1.65, 11.04], [4.39, 5.55, 11.0], [1.26, 7.46, 10.86], [2.35, 5.23, 11.37], [2.4, 1.99, 11.39], [5.04, 3.59, 11.57], [4.74, 1.33, 13.07], [4.57, 5.9, 13.07], [0.74, 3.42, 13.14], [0.77, 0.0, 13.4], [1.92, 5.63, 14.09], [5.54, 3.61, 14.13], [1.9, 1.75, 14.28], [5.37, 7.53, 14.32], [-0.06, 5.36, 15.02], [6.68, 1.96, 15.23], [2.71, 7.23, 15.36], [2.71, 4.07, 15.37], [2.37, 1.75, 16.85], [4.98, 3.38, 16.96], [5.03, 0.18, 17.14], [6.13, 5.58, 17.39], [2.94, 3.7, 17.43], [2.87, 7.6, 17.43], [6.48, 1.82, 17.48], [0.86, 7.23, 17.73], [0.91, 4.03, 17.9], [3.52, 5.65, 18.02], [3.17, 3.34, 19.49], [3.17, 0.18, 19.51], [5.94, 5.45, 19.63], [5.95, 2.05, 19.85], [0.37, 7.68, 20.55], [3.99, 5.66, 20.58], [0.35, 3.8, 20.74], [3.97, 1.78, 20.78], [5.12, 7.41, 21.47], [5.13, 4.0, 21.69], [1.32, 1.47, 21.81], [1.17, 6.12, 21.83], [0.82, 3.8, 23.3], [3.43, 5.43, 23.42], [3.48, 2.23, 23.6], [4.58, 7.63, 23.84], [1.4, 5.75, 23.89], [1.47, 1.85, 23.89], [4.94, 3.87, 23.93], [6.19, 1.48, 24.18], [6.09, 6.07, 24.36], [1.98, 7.7, 24.47], [1.63, 5.38, 25.95], [1.63, 2.23, 25.96], [4.39, 7.5, 26.09], [4.4, 4.1, 26.3], [5.7, 1.92, 27.0], [2.45, 7.71, 27.04], [5.53, 5.85, 27.19], [2.43, 3.83, 27.23], [3.71, 1.65, 27.89], [3.61, 6.04, 28.19], [6.47, 3.55, 28.27], [6.47, 0.36, 28.29], [6.02, 5.88, 29.77], [1.92, 7.48, 29.92], [1.96, 4.24, 29.94], [3.06, 2.0, 30.38], [0.07, 0.02, 30.32], [6.65, 3.92, 30.34], [3.43, 5.79, 30.39], [4.63, 3.63, 30.62], [4.77, 0.39, 30.93], [0.6, 1.98, 30.79], [-0.03, 7.42, 32.43], [0.41, 4.42, 32.32], [2.96, 1.69, 32.51], [2.89, 6.47, 32.79], [4.37, 0.33, 33.06], [0.99, 5.98, 33.54], [1.59, 6.05, 52.54], [4.93, 7.01, 52.48], [3.92, 0.38, 51.22], [4.79, 3.94, 50.65], [1.43, 3.28, 50.26], [3.22, 7.04, 49.56], [0.0, 0.16, 49.37], [0.8, 4.4, 48.62], [6.19, 3.21, 47.53], [2.84, 2.0, 47.23], [4.0, 5.89, 46.36], [0.6, 7.1, 46.05], [6.16, 0.47, 44.92], [0.29, 4.06, 44.27], [3.68, 3.2, 43.94], [5.4, 7.1, 43.31], [2.21, 0.15, 42.97], [3.07, 4.38, 42.33], [1.77, 3.21, 41.2], [5.14, 2.0, 40.9], [6.3, 5.89, 40.03], [2.87, 7.09, 39.7], [1.75, 0.46, 38.51], [2.49, 4.03, 37.8], [5.88, 3.23, 37.78], [1.14, 7.15, 36.79], [4.67, 0.14, 36.83], [5.41, 4.28, 36.04], [4.19, 3.15, 34.81], [0.8, 2.18, 34.28]], "largest_force_eV_per_A": 0.031}, "notes_on_the_results": {"known_limit": "An outer plane is only partly filled on Bi₄O₇(010) (which keeps Bi₂ of a plane of Bi₄). Such a face's bare levels may be far from a real surface's, and so may the line-up where the crystals hardly bond. The comparison with measurements didn't count these among its partly filled polar planes. Where a line on other endings gives only their values, their warnings weren't printed. Such an ending may have a field, charge in its bands, next to no gap or rearranged atoms, as about half of those in a test of junctions did."}, "run_times": ["structure search with the learned potential PET-MAD and D3 (118 atoms): 311 s on 16 vCPUs (AMD EPYC).", "r²SCAN+rVV10 potentials and edges of a bulk crystal in our DFT code, 2 runs (10 to 22 atoms): 7 to 9 s each on 16 vCPUs (AMD EPYC).", "HSE06 band edges of a bulk crystal in our DFT code (22 atoms): 31 s on 60 vCPUs (AMD EPYC).", "HSE06 band edges of a bulk crystal in our DFT code (10 atoms): 14 s on 16 vCPUs (AMD EPYC).", "r²SCAN+rVV10 relaxation of a slab in our DFT code, 5 runs (30 to 118 atoms): 30 to 257 s each on 16 vCPUs (AMD EPYC).", "r²SCAN+rVV10 single point of a slab in our DFT code, 5 runs (30 to 118 atoms): 26 to 154 s each on 16 vCPUs (AMD EPYC, Intel Xeon)."]}